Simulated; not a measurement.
{"property": "nucleation of a metal on a surface: a small cluster, flat against heaped", "metal": "Pt", "atoms": 5, "substrate": "Ti(0001)", "series": ["Pt clusters on Ti(0001), by the number of atoms", "Clusters of 5 atoms on Ti(0001), by the metal", "Clusters of 5 Pt atoms, by the substrate"], "slab": "The slab was cut from the bulk crystal, and its lowest 32 atoms are held. Its cell has 64 atoms.", "method": "Plane-wave PAW DFT, with a dipole correction, a 3×3 k-mesh and 0.15 eV of Gaussian smearing, from which the energies are extrapolated to none. PBEsol (cutoff 420 eV) chose the structures. r²SCAN+rVV10 (570 eV) and RPBE (420 eV) relaxed those again wherever they give a value, with no wider search. Each of these has its own lattice constant, with r²SCAN+rVV10's c/a. In the DFT code each final energy had a search for lower electronic states with collinear spins, which doesn't try every magnetic order. There is no spin–orbit, zero-point or thermal term, and no vibrations were calculated. The free atom is in each method's lowest state, which needn't be the real atom's.", "search": "The learned potentials PET-MAD-S v1.6.0 and PET-OMat-S v1.0.0 (with D3) relaxed 252 random, grown and altered starts, and any that split or came within 4.3 Å of its periodic image was dropped. PBEsol at 420 eV on a 2×2 k-mesh shifted off Γ began to relax 11 of their low structures, and went on with 4, of which 1 had the full settings. A potential also chose some of the relaxations' steps, but every structure here ends on DFT's own forces (at most 0.06 eV/Å, or 0.08 in the other relaxed methods).", "definitions": "A cluster is heaped if an atom sits on top of others, or stands over 1.2 Å above one and clearly further from the slab, so an upright one counts. Any other is called flat, and can be tilted, puckered or even three-dimensional. Either may be a saddle. One under which a bond of the slab has parted counts apart, as reacted. Reactions, alloying and defects weren't searched for. But for their difference, the energies are of the lower of flat and heaped, and a positive binding is a gain.", "known_errors": "This method missed our own marks against measurements. In r²SCAN+rVV10, dimers' binding on metals had a median error of 47% (0.09 eV; always guessing the measured median gives 34%), too strong in 6 of 14, with the right sign in 10 of 11 changes over 0.1 eV. Lone atoms' binding, nearly all on metals, had a median error of 26% (0.53 eV; always guessing the measured median gives 15%), too strong in 21 of 26, with the right sign in 48 of 62 changes over 0.1 eV. Whether the flat cluster of six is the lower gave the observed wetting in 50 of 59 pairs, and wrongly said 'wets' in 9 and 'does not wet' in 0, while guessing that metals alone are wetted gets 50. No nitride, silica or passivated face was among these. A search of twice the effort from another seed, on 25 random pairs of this sort, ended over 0.1 eV lower for 8 of 129 structures and as much higher for 1 (by at most 1.2 eV, or 11% of that one's binding against free atoms). It found 6 forms that the first hadn't, and missed 3. With a denser mesh (and a metal one layer thicker) or a wider sheet, the binding per atom of 12 clusters of four against free atoms moved by at most 0.09 eV (2%). Heaped less flat moved by at most 0.11 eV (10% of its mean size), but for one case whose new search missed the lowest heap, by 2.0 eV.", "doubts": ["Some of these results are doubtful; see the notes after them."], "energies_eV": {"binding per atom, against lone adatoms": {"PBEsol": -0.05, "r²SCAN+rVV10": 0.21, "RPBE": -0.09}, "binding of the last atom, against a lone adatom": {"PBEsol": -0.03, "r²SCAN+rVV10": 0.35, "RPBE": -0.06}, "energy per atom over the bulk metal": {"PBEsol": -1.45, "r²SCAN+rVV10": -1.3, "RPBE": -1.65}, "binding per atom, against free atoms": {"PBEsol": 7.86, "r²SCAN+rVV10": 7.41, "RPBE": 6.48}, "binding against two clusters, of 3 and 2 atoms": {"PBEsol": 0.06, "r²SCAN+rVV10": 0.35, "RPBE": -0.2}}, "agreement_on_the_sign": {"binding per atom, against lone adatoms": "the methods disagree"}, "forms_not_found": {"heaped": "The potentials' search gave no heaped structure, so DFT tried none."}, "structures_in_PBEsol": {"surface_cell_ang": [[11.6, 0.0], [5.8, 10.05]], "flat": {"shape": "a line", "raised_atoms": 0, "distances_between_neighbours_ang": [2.64, 2.66, 2.69, 2.75], "each_atom's_nearest_in_the_slab_ang": ["Ti 2.37, Ti 2.51, Ti 2.54", "Ti 2.41, Ti 2.53, Ti 2.71", "Ti 2.44, Ti 2.50, Ti 2.76", "Ti 2.47, Ti 2.48, Ti 2.80, Ti 2.83", "Ti 2.40, Ti 2.47, Ti 2.69"], "heights_over_the_clean_slab's_highest_atom_but_H_ang": [1.72, 1.79, 1.79, 1.78, 1.74], "largest_move_of_a_slab_atom_but_H_ang": 0.3, "atoms'_Hirshfeld_moments_muB": [0.0, 0.0, 0.0, 0.0, 0.0], "moment_of_the_cell_muB": 10.4, "work_function_eV": 4.47, "binding_within_the_cluster_lifted_off_and_frozen_eV": 11.06, "binding_of_that_frozen_cluster_to_the_slab_eV": 28.24, "distance_to_its_periodic_image_ang": 5.3, "atoms_from_its_middle_ang": ["Pt 0.35 5.35 -0.04", "Pt -0.15 2.65 0.02", "Pt 0.03 -0.01 0.03", "Pt -0.08 -2.65 0.02", "Pt -0.16 -5.34 -0.02"], "nearest_slab_atoms_ang": ["Ti -0.90 6.22 -1.86", "Ti 0.81 -6.51 -1.88", "Ti 0.82 3.73 -1.91", "Ti -0.88 1.18 -1.90", "Ti -0.86 -3.94 -1.94", "Ti 0.79 -1.37 -1.92", "Ti 2.11 6.24 -1.65", "Ti -2.07 -6.37 -1.61", "Ti -2.07 3.73 -1.55", "Ti 1.97 1.20 -1.52", "Ti -2.04 -1.37 -1.52", "Ti 1.94 -3.90 -1.53"]}}, "lone_adatom": {"binding_against_the_free_atom_eV": {"PBEsol": 7.91, "r²SCAN+rVV10": 7.2, "RPBE": 6.57}, "in_PBEsol": {"each_atom's_nearest_in_the_slab_ang": ["Ti 2.44, Ti 2.44, Ti 2.45"], "heights_over_the_clean_slab's_highest_atom_but_H_ang": [1.72], "largest_move_of_a_slab_atom_but_H_ang": 0.11, "atoms'_Hirshfeld_moments_muB": [0.0], "moment_of_the_cell_muB": 13.9, "work_function_eV": 4.43}}, "free_atom's_unpaired_electrons": {"PBEsol": 2.0, "r²SCAN+rVV10": 2.0, "RPBE": 2.0}, "bulk_metal_cohesive_energy_eV": {"PBEsol": 6.41, "r²SCAN+rVV10": 6.11, "RPBE": 4.83}, "clean_slab_in_PBEsol": {"work_function_eV": 4.47}, "other_runs": "Those of the lone adatom, the clean slab and the other references are in this pair's record of two atoms, and each smaller cluster's in its own.", "notes_on_the_results": {"doubts": ["Under the lone adatom, the slab's own moment changed by -3 μB in PBEsol.", "Under the flat cluster of 4, the slab's own moment changed by -6 μB in PBEsol.", "With 4 Pt a learned potential gave a lower structure that came too near its periodic image, such as an endless chain, so a larger cell may hold a lower and longer shape.", "The program questioned the state or energy of the lone adatom in PBEsol (unconfirmed_state), the flat cluster of 4 in PBEsol (unconfirmed_state), the flat cluster in PBEsol (unconfirmed_state), the clean slab in PBEsol (unconfirmed_state) and the free atom in PBEsol (fractionally_occupied_shell).", "The clean slab is magnetic in PBEsol, r²SCAN+rVV10 and RPBE, which may be an artefact, and the energies there include whatever of that magnetism the metal quenches."]}, "run_times": ["search for a cluster's structures on the learned potential PET-MAD-S v1.6.0 (69 atoms): 716 s on 8 vCPUs (AMD EPYC).", "search for a cluster's structures on the learned potential PET-OMat-S v1.0.0 (69 atoms): 401 s on 8 vCPUs (Intel Xeon).", "PBEsol points of a first look at a cluster (first steps chosen on PET-MAD-S v1.6.0, corrected to them), in the DFT code, 7 runs (69 atoms): 290 to 513 s each on 8 vCPUs (AMD EPYC 9755).", "PBEsol points of a first look at a cluster (first steps chosen on PET-OMat-S v1.0.0, corrected to them), in the DFT code, 4 runs (69 atoms): 260 to 380 s each on 8 vCPUs (AMD EPYC 9755).", "PBEsol points that relax a cluster, with the search for lower states (first steps chosen on PET-MAD-S v1.6.0, corrected to them), in the DFT code (69 atoms): 1,986 s on 16 vCPUs (Intel Xeon 6975P-C).", "r²SCAN+rVV10 points that relax a cluster, with the search for lower states (first steps chosen on PET-MAD-S v1.6.0, corrected to them), in the DFT code (69 atoms): 862 s on 16 vCPUs (AMD EPYC).", "RPBE points that relax a cluster, with the search for lower states (first steps chosen on PET-MAD-S v1.6.0, corrected to them), in the DFT code (69 atoms): 1,056 s on 16 vCPUs (Intel Xeon).", "PBEsol single points of a cluster lifted off its slab, with the search for lower states, in the DFT code (5 atoms): 109 s on 8 vCPUs (Intel Xeon)."]}